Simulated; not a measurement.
{"material": "I-42d ZnGeP₂(100) on Pnma CaMnO₃(010)", "family": "junctions of semiconductors and insulators", "design": {"substrate": "CaMnO3", "film": "ZnGeP2", "fit": 1}, "method": "One abrupt interface between two stoichiometric slabs in vacuum, at 0 K, with the film strained to the substrate. Indices are on the axes of each space group's standard setting. Each crystal was relaxed beforehand in r²SCAN+rVV10 in VASP. The learned potential PET-MAD ranked its faces and endings, and with D3 chose the arrangement, and but for magnetic metals and some other magnets set the film's thinning and inner displacements and each slab's far face, which DFT holds as they are. r²SCAN+rVV10 in our DFT code (PAW, 480 eV, dipole correction) relaxed up to 6 Å on each side of the interface, and the same atoms of each slab alone, for up to three pairs of endings. The values are those of the pair with the highest work of separation less the cost of its two cuts, which is the potential's less what the bare slabs gain in DFT. Band edges are those of the unstrained bulk crystals in HSE06, plus any spin–orbit shift from r²SCAN in VASP, lined up by the atoms' potentials in each slab's middle, and followed to the interface along any field there.", "check_against_measurements": {"summary": "The valence offsets were compared with published measurements on 103 pairs, whatever face was measured, and the conduction offsets on 40, many of them derived from measured gaps. They were 0.91 and 0.93 eV off (root mean square). Half of the valence offsets were within 0.38 eV, but 19 missed by over 1 eV, and the worst by 3.9 eV. Sorted afterwards, those with a face that is said to be made neutral by a partly filled plane, or with a warning of a field, did no better than predicting no change, and those with a gap of over 6 eV were about 1.2 eV off. The work and the dipole are unchecked. About a fifth of the library was added after this comparison: most of its magnets, ordered alloys and semimetals, every crystal of over 24 atoms, and those with Pr, Nd or a noble gas.", "properties": {"valence offset": {"bar": "missed, with a mean error in a change of 0.92 eV, against a bar of 0.35 and 1.76 for predicting no change", "least_change_taken_as_resolved": "0.95 eV"}, "conduction offset": {"bar": "missed, with a mean error in a change of 0.70 eV, against a bar of 0.35 and 1.42 for predicting no change", "least_change_taken_as_resolved": "0.95 eV"}}}, "warnings": ["Real CaMnO₃ has another antiferromagnetic order than this one.", "HSE06 can miss a magnet's gap by over 1 eV. It makes those of iron(III)'s and chromium(III)'s oxides too wide, and those of manganese(II)'s compounds too narrow.", "Nothing tests how far the two crystals would react in time, or whether this interface could be grown. Other faces, endings or oxygen contents can give very different values."], "caution": "Some of these results are doubtful; see the notes after them.", "substrate": {"formula": "CaMnO3", "space_group": "Pnma", "lattice_lengths_A": [5.281, 7.41, 5.243], "face": "(010)", "cells_in_the_ending": 1, "outer_planes_before_relaxing": "Mn₂O₂, O₂ at 0.5 Å, Ca₂O₂ at 2.1 Å", "on_the_relaxed_bare_face": "each element's outermost atom lies at a depth of 0.0 Å for O, 0.3 Å for Mn and 2.0 Å for Ca", "space_group_note": "The group is that without the spins. The cell was relaxed in a magnetic order of lower symmetry.", "hse06_gap_eV": 1.91, "r2scan_rvv10_gap_without_spin_orbit_coupling_eV": 1.12, "spin_orbit_coupling_included": false, "bare_ionisation_energy_eV": 8.32, "bare_electron_affinity_eV": 6.41}, "film": {"formula": "ZnGeP2", "space_group": "I-42d", "lattice_lengths_A": [5.432, 5.432, 10.681], "face": "(100)", "cells_in_the_ending": 1, "outer_planes_before_relaxing": "ZnGe, P₄ at 1.4 Å, Zn₂Ge₂ at 2.7 Å (the cut goes through a plane of Zn₂Ge₂, and leaves it partly filled, with ZnGe)", "on_the_relaxed_bare_face": "each element's outermost atom lies at a depth of 0.0 Å for Ge, 1.2 Å for Zn and 1.5 Å for P", "note": "The lattice lengths are the unstrained crystal's, and the bare levels the strained film's.", "hse06_gap_eV": 1.87, "r2scan_rvv10_gap_without_spin_orbit_coupling_eV": 1.39, "spin_orbit_coupling_included": true, "bare_ionisation_energy_eV": 4.82, "bare_electron_affinity_eV": 2.96}, "fit": "1 cell of ZnGeP₂(100) on 2 of CaMnO₃(010), with [010] along [100], in 55.4 Å² and 192 atoms; the film is strained by −1.8% and −2.8% in the plane and +2.2% along its normal", "values": {"valence_offset_eV": 1.62, "conduction_offset_eV": 1.58, "work_of_separation_J_per_m2": 1.78, "shortest_distance_across_A": 1.86, "interface_dipole_eV": -1.88, "alignment": "staggered (type II), with the lower conduction edge in CaMnO₃ and the higher valence edge in ZnGeP₂"}, "standard_errors": {}, "definitions": {"valence_offset_eV": "The film's valence edge less the substrate's.", "conduction_offset_eV": "The film's conduction edge less the substrate's.", "work_of_separation_J_per_m2": "The energy to part the interface into two relaxed slabs, with the film still strained.", "shortest_distance_across_A": "The shortest distance between an atom of the substrate and one of the film.", "interface_dipole_eV": "How far joining raises the film's levels against the substrate's, from where a common vacuum level puts them."}, "search": ["the learned potential PET-MAD, with D3's dispersion, relaxed 64 placings of 4 pairs of endings, and has a work of separation of 1.24 J/m² for this one", "CaMnO₃ ends, before relaxing and in one cell of its face, in Mn₂O₂, O₂ at 0.5 Å, Ca₂O₂ at 2.1 Å", "ZnGeP₂ ends, before relaxing and in one cell of its face, in ZnGe, P₄ at 1.4 Å, Zn₂Ge₂ at 2.7 Å (the cut goes through a plane of Zn₂Ge₂, and leaves it partly filled, with ZnGe)", "the potential has no spin, and was given Ge in place of Mn"], "other_endings": ["in the same DFT with ZnGeP₂ ending in P₂, Zn₂Ge₂ at 1.4 Å, P₄ at 2.7 Å (the cut goes through a plane of P₄, and leaves it partly filled, with P₂), which ranks 0.52 J/m² behind: valence offset +1.75 eV, conduction offset +1.71 eV, dipole −1.01 eV and work of separation 1.14 J/m², with a bare ionisation energy of 5.56 eV for ZnGeP₂ and P–O nearest across (its joined cell's furthest atom, of Zn, moved 0.79 Å; less sure, for states deep in a bare slab's gap)", "in the same DFT with CaMnO₃ ending in Ca₂O₂, Mn₂O₂ at 1.7 Å, O₂ at 2.1 Å, which ranks 1.41 J/m² behind: valence offset +1.75 eV, conduction offset +1.71 eV, dipole +1.63 eV and work of separation 0.93 J/m², with a bare ionisation energy of 4.95 eV for CaMnO₃ and Ge–O nearest across (its joined cell's furthest atom, of Ge, moved 0.73 Å; less sure, for charge in r²SCAN's own bands and states deep in a bare slab's gap)"], "bonding": "shortest distance across 1.86 Å (Ge–O, the film's atom first); contacts within 1.17 times their covalent radii and 0.7 Å of both atoms' shortest: Ge–O 5.4 per nm² at 1.86–1.96 Å, Zn–O 1.8 per nm² at 1.89 Å, P–Mn 7.2 per nm² at 2.43–2.58 Å", "magnetism": ["bulk CaMnO₃ is antiferromagnetic, with 2.7 µB on Mn, which came lowest from 4 collinear starts in VASP's r²SCAN before it was relaxed, by 2 meV for each magnetic atom; longer and non-collinear orders weren't tried, and the real crystal's may differ", "in our DFT code's spheres, which differ from VASP's, its magnetic atoms nearest the interface have 2.5 to 2.8 µB on Mn, against 2.4 µB on Mn at the bare face; inside the slab they have 2.4 µB on Mn", "CaMnO₃'s cells are counted as magnetic ones, and its slab's moments needn't cancel", "with spins started as in the bulk, the joined cell has −0.1 µB, and its parts −0.1"], "moments_of_the_structures_atoms_bohr_magnetons": [-0.0, -0.0, -0.04, -0.04, -0.05, -0.05, -2.44, -2.44, -0.03, -0.03, 0.0, 0.0, -0.0, -0.0, 0.04, 0.04, 2.44, 2.44, 0.04, 0.04, -0.0, -0.0, -0.0, -0.0, -0.05, -0.05, -2.44, -2.44, -0.04, -0.04, 0.0, 0.0, 0.0, 0.0, 0.05, 0.05, 2.44, 2.44, 0.04, 0.04, -0.0, 0.0, -0.0, -0.01, -0.05, -0.05, -2.43, -2.41, -0.04, -0.05, -0.0, 0.0, 0.03, -0.0, 0.08, -0.01, 2.49, 2.59, 0.01, 0.01, -0.0, -0.0, -0.04, -0.04, -0.05, -0.05, -2.44, -2.44, -0.03, -0.03, 0.0, 0.0, -0.0, -0.0, 0.04, 0.04, 2.44, 2.44, 0.04, 0.04, -0.0, -0.0, -0.0, -0.0, -0.05, -0.05, -2.44, -2.44, -0.04, -0.04, 0.0, 0.0, 0.0, 0.0, 0.04, 0.04, 2.44, 2.44, 0.05, 0.04, -0.0, -0.0, -0.01, -0.0, -0.05, -0.04, -2.4, -2.42, -0.05, -0.05, 0.0, 0.0, 0.0, 0.02, 0.06, 0.09, 2.55, 2.75, 0.01, 0.08, -0.0, -0.0, -0.0, -0.0, -0.0, -0.0, -0.0, -0.0, -0.0, -0.0, -0.0, -0.0, -0.0, -0.0, -0.0, -0.0, -0.0, -0.0, -0.0, -0.0, -0.0, -0.0, -0.0, -0.0, -0.0, -0.0, -0.0, -0.0, -0.0, -0.0, -0.0, -0.0, -0.0, -0.0, -0.0, -0.0, -0.0, -0.0, -0.0, -0.0, -0.0, -0.0, -0.0, -0.0, -0.0, -0.0, -0.0, -0.0, -0.0, -0.0, -0.0, -0.0, -0.0, -0.0, -0.0, -0.0, -0.0, -0.0, -0.01, -0.02, -0.02, -0.02, -0.01, -0.01, 0.01, 0.0, -0.08, -0.04, -0.21, -0.07, 0.0, -0.01], "structure": {"cell_A": [[0.0, 5.281, 0.0], [-10.487, 0.0, 0.0], [0.0, 0.0, 60.48]], "symbols": "Ca Ca O O O O Mn Mn O O Ca Ca O O O O Mn Mn O O Ca Ca O O O O Mn Mn O O Ca Ca O O O O Mn Mn O O Ca Ca O O O O Mn Mn O O Ca Ca O O O O Mn Mn O O Ca Ca O O O O Mn Mn O O Ca Ca O O O O Mn Mn O O Ca Ca O O O O Mn Mn O O Ca Ca O O O O Mn Mn O O Ca Ca O O O O Mn Mn O O Ca Ca O O O O Mn Mn O O Zn Ge P P P P Zn Zn Ge Ge P P P P Zn Zn Ge Ge P P P P Zn Zn Ge Ge P P P P Zn Zn Ge Ge P P P P Zn Zn Ge Ge P P P P Zn Zn Ge Ge P P P P Zn Zn Ge Ge P P P P Zn Zn Ge Ge P P P P Zn Ge", "substrate_atoms": 120, "positions_from_the_learned_potential_A": [[-2.67, 5.1, 6.89], [-10.43, 2.46, 6.89], [-2.85, 2.7, 6.73], [-5.01, 0.06, 6.73], [-1.52, 1.11, 8.39], [-1.1, 3.76, 8.39], [-2.61, 2.64, 8.58], [-5.25, 5.28, 8.58], [-3.72, 4.17, 8.84], [-4.14, 1.53, 8.84], [-2.65, 0.19, 10.48], [-5.22, 2.83, 10.48], [-2.29, 2.58, 10.47], [-0.34, 5.22, 10.47], [-4.14, 1.53, 12.07], [-3.72, 4.17, 12.07], [-5.24, 0.0, 12.33], [-2.62, 2.64, 12.33], [-1.1, 3.75, 12.59], [-1.52, 1.11, 12.59], [-2.58, 5.07, 14.18], [-0.04, 2.43, 14.18], [-2.97, 2.69, 14.18], [-4.89, 0.05, 14.18], [-1.52, 1.11, 15.77], [-1.1, 3.75, 15.77], [-2.62, 2.64, 16.03], [-5.24, 0.0, 16.03], [-3.72, 4.17, 16.3], [-4.14, 1.53, 16.3], [-2.66, 0.21, 17.89], [-5.2, 2.85, 17.89], [-2.27, 2.59, 17.89], [-0.35, 5.23, 17.89], [-4.14, 1.53, 19.48], [-3.72, 4.17, 19.48], [-5.24, 0.0, 19.74], [-2.62, 2.64, 19.74], [-1.1, 3.75, 20.0], [-1.52, 1.11, 20.0], [-2.58, 5.07, 21.59], [-0.04, 2.43, 21.59], [-2.97, 2.69, 21.59], [-4.89, 0.05, 21.59], [-1.49, 1.11, 23.22], [-1.12, 3.76, 23.24], [-2.63, 2.6, 23.47], [-5.24, 5.25, 23.44], [-3.75, 4.1, 23.71], [-4.12, 1.46, 23.7], [-2.64, 0.08, 25.34], [-5.21, 2.79, 25.27], [-2.32, 2.53, 25.36], [-0.32, 5.22, 25.36], [-4.07, 1.36, 26.78], [-3.84, 4.08, 26.91], [-5.3, 0.03, 27.18], [-2.88, 2.6, 27.24], [-1.1, 2.96, 27.51], [-1.46, 0.19, 27.66], [-7.92, 5.1, 6.89], [-5.18, 2.46, 6.89], [-8.1, 2.7, 6.73], [-10.25, 0.06, 6.73], [-6.76, 1.11, 8.39], [-6.35, 3.76, 8.39], [-7.86, 2.64, 8.58], [-0.01, 5.28, 8.58], [-8.97, 4.17, 8.84], [-9.39, 1.53, 8.84], [-7.89, 0.19, 10.48], [-10.46, 2.83, 10.48], [-7.53, 2.58, 10.47], [-5.58, 5.22, 10.47], [-9.39, 1.53, 12.07], [-8.96, 4.17, 12.07], [0.0, 0.0, 12.33], [-7.86, 2.64, 12.33], [-6.34, 3.75, 12.59], [-6.77, 1.11, 12.59], [-7.83, 5.07, 14.18], [-5.28, 2.43, 14.18], [-8.22, 2.69, 14.18], [-10.13, 0.05, 14.18], [-6.77, 1.11, 15.77], [-6.34, 3.75, 15.77], [-7.86, 2.64, 16.03], [0.0, 0.0, 16.03], [-8.96, 4.17, 16.3], [-9.39, 1.53, 16.3], [-7.9, 0.21, 17.89], [-10.45, 2.85, 17.89], [-7.51, 2.59, 17.89], [-5.6, 5.23, 17.89], [-9.39, 1.53, 19.48], [-8.96, 4.17, 19.48], [0.0, 0.0, 19.74], [-7.86, 2.64, 19.74], [-6.34, 3.75, 20.0], [-6.77, 1.11, 20.0], [-7.83, 5.07, 21.59], [-5.28, 2.43, 21.59], [-8.22, 2.69, 21.59], [-10.13, 0.05, 21.59], [-6.75, 1.12, 23.21], [-6.37, 3.77, 23.17], [-7.87, 2.63, 23.44], [-10.48, 5.27, 23.45], [-9.0, 4.13, 23.7], [-9.36, 1.49, 23.72], [-7.85, 0.13, 25.26], [-0.02, 2.82, 25.31], [-7.49, 2.64, 25.28], [-5.59, 5.16, 25.31], [-9.29, 1.54, 26.8], [-9.01, 4.07, 26.9], [-10.22, 0.1, 27.14], [-7.81, 2.6, 27.11], [-6.33, 3.69, 27.45], [-6.83, 1.05, 27.31], [-3.93, 3.97, 52.4], [-9.81, 3.53, 53.75], [-8.49, 3.24, 51.9], [-5.41, 0.3, 52.19], [-10.07, 4.84, 51.82], [-2.37, 2.41, 52.01], [-9.18, 1.41, 50.57], [-6.52, 4.12, 50.69], [-3.95, 1.26, 50.66], [-1.3, 3.87, 50.52], [-2.63, 5.26, 49.24], [-0.04, 2.59, 49.09], [-5.27, 2.65, 49.29], [-7.85, 0.05, 49.17], [-3.96, 3.94, 47.85], [-1.38, 1.27, 47.78], [-9.18, 3.97, 47.82], [-6.53, 1.36, 47.83], [-7.88, 2.65, 46.46], [-5.25, 0.02, 46.43], [-0.01, 5.27, 46.43], [-2.63, 2.65, 46.4], [-9.18, 1.32, 45.04], [-6.57, 3.97, 45.04], [-3.95, 1.33, 45.04], [-1.32, 3.97, 45.04], [-2.63, 0.01, 43.68], [-0.01, 2.66, 43.65], [-5.26, 2.63, 43.65], [-7.87, 0.01, 43.62], [-3.93, 3.97, 42.26], [-1.33, 1.33, 42.26], [-9.19, 3.97, 42.26], [-6.56, 1.33, 42.26], [-7.88, 2.65, 40.91], [-5.25, 0.02, 40.88], [-0.01, 5.27, 40.88], [-2.63, 2.65, 40.84], [-9.18, 1.32, 39.49], [-6.57, 3.97, 39.49], [-3.95, 1.33, 39.49], [-1.32, 3.97, 39.49], [-2.63, 0.01, 38.13], [-0.01, 2.66, 38.1], [-5.26, 2.63, 38.1], [-7.87, 0.01, 38.07], [-3.93, 3.97, 36.71], [-1.33, 1.33, 36.71], [-9.19, 3.97, 36.71], [-6.56, 1.33, 36.71], [-7.88, 2.65, 35.35], [-5.25, 0.02, 35.32], [-0.01, 5.27, 35.32], [-2.63, 2.65, 35.29], [-9.2, 1.34, 33.92], [-6.56, 3.95, 33.98], [-3.94, 1.32, 33.91], [-1.33, 3.98, 33.93], [-2.6, 0.02, 32.52], [-0.06, 2.66, 32.54], [-5.3, 2.63, 32.58], [-7.82, 5.27, 32.6], [-4.02, 3.98, 31.19], [-1.33, 1.38, 31.01], [-9.14, 3.96, 31.26], [-6.55, 1.27, 31.14], [-8.07, 2.47, 29.84], [-4.98, 0.3, 29.76], [-10.17, 0.1, 29.78], [-2.91, 2.6, 29.7], [-6.4, 3.89, 29.42], [-1.35, 4.08, 28.96]], "relaxed_positions_A": [[-2.67, 5.1, 6.89], [-10.43, 2.46, 6.89], [-2.85, 2.7, 6.73], [-5.01, 0.06, 6.73], [-1.52, 1.11, 8.39], [-1.1, 3.76, 8.39], [-2.61, 2.64, 8.58], [-5.25, 5.28, 8.58], [-3.72, 4.17, 8.84], [-4.14, 1.53, 8.84], [-2.65, 0.19, 10.48], [-5.22, 2.83, 10.48], [-2.29, 2.58, 10.47], [-0.34, 5.22, 10.47], [-4.14, 1.53, 12.07], [-3.72, 4.17, 12.07], [-5.24, 0.0, 12.33], [-2.62, 2.64, 12.33], [-1.1, 3.75, 12.59], [-1.52, 1.11, 12.59], [-2.58, 5.07, 14.18], [-0.04, 2.43, 14.18], [-2.97, 2.69, 14.18], [-4.89, 0.05, 14.18], [-1.52, 1.11, 15.77], [-1.1, 3.75, 15.77], [-2.62, 2.64, 16.03], [-5.24, 0.0, 16.03], [-3.72, 4.17, 16.3], [-4.14, 1.53, 16.3], [-2.66, 0.21, 17.89], [-5.2, 2.85, 17.89], [-2.27, 2.59, 17.89], [-0.35, 5.23, 17.89], [-4.14, 1.53, 19.48], [-3.72, 4.17, 19.48], [-5.24, 0.0, 19.74], [-2.62, 2.64, 19.74], [-1.1, 3.75, 20.0], [-1.52, 1.11, 20.0], [-2.58, 5.07, 21.59], [-0.04, 2.43, 21.59], [-2.97, 2.69, 21.59], [-4.89, 0.05, 21.59], [-1.53, 1.1, 23.21], [-1.11, 3.75, 23.18], [-2.62, 2.64, 23.44], [-5.25, 5.28, 23.42], [-3.74, 4.15, 23.69], [-4.14, 1.52, 23.7], [-2.67, 0.19, 25.23], [-5.25, 2.86, 25.22], [-2.28, 2.64, 25.32], [-0.37, 5.19, 25.3], [-4.18, 1.56, 26.78], [-3.62, 4.29, 27.18], [-5.33, 0.14, 27.13], [-2.69, 2.55, 27.18], [-1.16, 3.71, 27.64], [-1.66, 0.96, 27.37], [-7.92, 5.1, 6.89], [-5.18, 2.46, 6.89], [-8.1, 2.7, 6.73], [-10.25, 0.06, 6.73], [-6.76, 1.11, 8.39], [-6.35, 3.76, 8.39], [-7.86, 2.64, 8.58], [-0.01, 5.28, 8.58], [-8.97, 4.17, 8.84], [-9.39, 1.53, 8.84], [-7.89, 0.19, 10.48], [-10.46, 2.83, 10.48], [-7.53, 2.58, 10.47], [-5.58, 5.22, 10.47], [-9.39, 1.53, 12.07], [-8.96, 4.17, 12.07], [0.0, 0.0, 12.33], [-7.86, 2.64, 12.33], [-6.34, 3.75, 12.59], [-6.77, 1.11, 12.59], [-7.83, 5.07, 14.18], [-5.28, 2.43, 14.18], [-8.22, 2.69, 14.18], [-10.13, 0.05, 14.18], [-6.77, 1.11, 15.77], [-6.34, 3.75, 15.77], [-7.86, 2.64, 16.03], [0.0, 0.0, 16.03], [-8.96, 4.17, 16.3], [-9.39, 1.53, 16.3], [-7.9, 0.21, 17.89], [-10.45, 2.85, 17.89], [-7.51, 2.59, 17.89], [-5.6, 5.23, 17.89], [-9.39, 1.53, 19.48], [-8.96, 4.17, 19.48], [0.0, 0.0, 19.74], [-7.86, 2.64, 19.74], [-6.34, 3.75, 20.0], [-6.77, 1.11, 20.0], [-7.83, 5.07, 21.59], [-5.28, 2.43, 21.59], [-8.22, 2.69, 21.59], [-10.13, 0.05, 21.59], [-6.76, 1.11, 23.18], [-6.35, 3.76, 23.17], [-7.88, 2.64, 23.44], [-10.49, 5.27, 23.45], [-8.97, 4.16, 23.71], [-9.39, 1.52, 23.71], [-7.9, 0.19, 25.3], [0.04, 2.84, 25.3], [-7.52, 2.6, 25.26], [-5.56, 5.21, 25.28], [-9.37, 1.5, 26.84], [-9.0, 4.12, 26.9], [-10.36, 0.01, 27.19], [-7.86, 2.63, 27.14], [-6.23, 3.74, 27.32], [-6.85, 1.07, 27.36], [-4.03, 4.07, 52.22], [-9.91, 3.62, 53.57], [-8.6, 3.34, 51.72], [-5.52, 0.4, 52.0], [-10.17, 4.94, 51.63], [-2.48, 2.51, 51.83], [-9.28, 1.5, 50.39], [-6.63, 4.22, 50.51], [-4.06, 1.36, 50.48], [-1.41, 3.97, 50.34], [-2.74, 5.35, 49.06], [-0.14, 2.69, 48.91], [-5.38, 2.75, 49.11], [-7.96, 0.14, 48.99], [-4.06, 4.04, 47.66], [-1.49, 1.36, 47.6], [-9.28, 4.07, 47.64], [-6.64, 1.45, 47.65], [-7.98, 2.74, 46.28], [-5.36, 0.11, 46.25], [-0.12, 5.37, 46.25], [-2.74, 2.74, 46.21], [-9.28, 1.42, 44.86], [-6.68, 4.06, 44.86], [-4.05, 1.42, 44.86], [-1.42, 4.06, 44.86], [-2.74, 0.1, 43.5], [-0.11, 2.75, 43.47], [-5.36, 2.73, 43.47], [-7.98, 0.1, 43.44], [-4.04, 4.06, 42.08], [-1.43, 1.42, 42.08], [-9.3, 4.06, 42.08], [-6.66, 1.42, 42.08], [-7.98, 2.74, 40.73], [-5.36, 0.11, 40.69], [-0.12, 5.37, 40.69], [-2.74, 2.74, 40.66], [-9.28, 1.42, 39.31], [-6.68, 4.06, 39.31], [-4.05, 1.42, 39.3], [-1.42, 4.06, 39.3], [-2.74, 0.1, 37.95], [-0.11, 2.75, 37.92], [-5.36, 2.73, 37.92], [-7.98, 0.1, 37.88], [-4.04, 4.06, 36.53], [-1.43, 1.42, 36.53], [-9.3, 4.06, 36.53], [-6.66, 1.42, 36.53], [-7.98, 2.74, 35.17], [-5.36, 0.11, 35.14], [-0.12, 5.37, 35.14], [-2.74, 2.74, 35.11], [-9.31, 1.46, 33.7], [-6.69, 4.07, 33.82], [-4.04, 1.41, 33.75], [-1.4, 4.05, 33.75], [-2.68, 0.11, 32.39], [-0.16, 2.8, 32.27], [-5.42, 2.73, 32.44], [-7.97, 5.33, 32.39], [-4.07, 4.06, 31.08], [-1.49, 1.47, 30.84], [-9.3, 4.17, 30.9], [-6.68, 1.37, 31.04], [-7.99, 2.68, 29.66], [-4.94, 0.55, 29.65], [-10.18, 0.54, 29.55], [-3.45, 2.26, 29.57], [-5.73, 3.42, 29.11], [-2.31, 4.89, 28.51]], "largest_force_eV_per_A": 0.077}, "notes_on_the_results": {"known_limit": "Our DFT code often warns that a k-mesh, which is shifted off Γ, lacks the crystal's symmetry. For 107 bulk crystals with that warning, the HSE06 gaps were within 0.1 eV of VASP's. Its effect on the slabs is untested. ", "warnings": ["The slab of CaMnO₃ carries a field, by which its levels are put 0.13 eV lower at the interface than in its middle. The values are less sure for that.", "Alone, the slab of CaMnO₃ has states deep in its gap, as a face that isn't fully reconstructed does. Its bare levels, the dipole and the work may therefore be far from a real surface's, and so may the line-up where the crystals hardly bond.", "ZnGeP₂'s bare levels, and so the dipole, are those of its partly filled plane, and may be far from a real surface's. So may the line-up, where the crystals hardly bond.", "The joined cell has rearranged, moving an atom of Zn in ZnGeP₂ by 1.5 Å, and another search could end elsewhere.", "The crystals have begun to react or mix, and the values include that. These atoms have lost at least half of their shortest bonds to their own crystal, and are bonded to the other: 1 Ge of ZnGeP₂ (from P to O)."]}, "run_times": ["structure search with the learned potential PET-MAD and D3 (192 atoms): 1,150 s on 16 vCPUs (AMD EPYC).", "r²SCAN+rVV10 potentials and edges of a bulk crystal in our DFT code, 2 runs (8 to 20 atoms): 5 to 11 s each on 16 vCPUs (AMD EPYC).", "HSE06 band edges of a bulk crystal in our DFT code, 2 runs (8 to 20 atoms): 21 to 27 s each on 16 vCPUs (AMD EPYC).", "r²SCAN+rVV10 relaxation of a slab in our DFT code, 5 runs (192 atoms): 1,608 to 3,942 s each on 60 vCPUs (Intel Xeon).", "r²SCAN+rVV10 single point of a slab in our DFT code, 3 runs (192 atoms): 236 to 448 s each on 60 vCPUs (AMD EPYC, Intel Xeon).", "r²SCAN+rVV10 relaxation of a slab in our DFT code, 4 runs (72 to 120 atoms): 145 to 1,677 s each on 16 vCPUs (AMD EPYC, Intel Xeon).", "r²SCAN+rVV10 single point of a slab in our DFT code, 4 runs (72 to 120 atoms): 30 to 224 s each on 16 vCPUs (AMD EPYC, Intel Xeon)."]}